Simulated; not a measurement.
{"formula": "Fr2Cd2Te3", "space_group": "C2/m", "property": "effective masses", "method": {"name": "r²SCAN+rVV10 without spin–orbit coupling or phonons, as the bare bands' conductivity masses, averaged over each edge's carriers at 300 K", "program": "The DFT code and BoltzTraP2 26.3.1", "known_error": "In our tests against HSE06 with spin–orbit coupling, r²SCAN's mean masses were 8% off for the electrons of 12 semiconductors and 13% off for the holes of nine, which were mostly too light."}, "notes": ["A carrier's mass is the harmonic mean over directions.", "The distance to the next band is the least at one k-point, among the states within 0.1 eV of the edge.", "Spin–orbit coupling on its heavy atoms can change the masses markedly.", "Values are capped at 50 mₑ. A heavier mass is only rough, and the interpolation's noise can make it far too light.", "Coordinates of k are in the reciprocal axes of the conventional cell.", "The remaining notes are on the crystal's structure and ground state.", "Nearly all the compounds of Fr from which the hull is built are copies of like elements' compounds, so a missing competing phase is likelier than usual.", "The gap in r²SCAN+rVV10 is typically 20 to 30% too narrow, by our tests.", "With spin–orbit coupling a gap in r²SCAN+rVV10 is usually too narrow, so it needn't be nearer the real one than the gap without."], "caution": "Some of these results are doubtful; see the notes after them.", "structure": {"cell": {"a": 16.635, "b": 4.711, "c": 9.672, "beta": 129.25}, "sites": [["Fr", "4i", 0.435, 0, 0.2174], ["Cd", "4i", 0.1984, 0, 0.3254], ["Te", "2a", 0, 0, 0], ["Te", "4i", 0.1828, 0, 0.612]], "relaxed_in": "r²SCAN+rVV10", "starting_structure": "a guess, made by putting other elements into a known structure and scaling its cell"}, "values": {"electron_mass_mₑ": 0.38, "electron_masses_by_direction_mₑ": {"along b": 0.21, "at 17° from the normal to the ab plane": 0.39, "at 17° from a": 2.2}, "electron_density_of_states_mass_mₑ": 0.92, "effective_density_of_conduction_states_at_300_K_per_cm3": 2.2e+19, "conduction_bottom_at": "near k = (0.5, 0, 0.27)", "distance_to_the_next_conduction_band_eV": 0.67, "hole_mass_mₑ": 1.1, "hole_masses_by_direction_mₑ": {"along b": 0.42, "along a": 3.2, "normal to the ab plane": "over 50"}, "hole_density_of_states_mass_mₑ": 2.7, "effective_density_of_valence_states_at_300_K_per_cm3": 1.1e+20, "valence_top_at": "zone-boundary point k = (0, 0, 0.5)", "distance_to_the_next_valence_band_eV": 0.44}, "ground_state": {"method": "r²SCAN+rVV10", "program": "dft", "energy_above_hull_meV_per_atom": 56, "magnetic_order": "none"}, "notes_on_the_results": {"notes": ["Holes, whose edge lies at the zone-boundary point k = (0, 0, 0.5): 0.42 mₑ along b, 3.25 along a and 70 normal to the ab plane, with a harmonic mean of 1.11. Their density-of-states mass, with all bands and valleys, is 2.73 mₑ. At the edge's own wavevector, the next band lies 0.59 eV lower. Among the states within 0.1 eV of the edge, that vertical distance falls to about 0.44 eV.", "HSE06 puts the conduction bottom at Γ, so the electrons' masses may differ from these.", "HSE06 puts the valence top at Γ, so the holes' masses may differ from these.", "With spin–orbit coupling the valence top is at Γ, so the holes' masses may differ from these."]}, "run_times": {"this_property": ["r²SCAN+rVV10 single point with band energies, 2 runs (7 atoms, 40 k-points): 29 s (bands at 1 k-point) and 51 s (bands at 58 k-points) on 4 vCPUs (Intel Xeon).", "r²SCAN+rVV10 single point with band energies, 5 runs (7 atoms, 40 k-points): from 27 s (bands at 167 k-points) to 50 s (bands at 320 k-points) on 16 vCPUs (Intel Xeon), summing to 3.0 min.", "BoltzTraP2, band interpolation and Boltzmann transport (7 atoms, 2 bands, 630 irreducible k-points): 23 s on 4 vCPUs (AMD EPYC).", "Together these used 54 vCPU-minutes."]}}